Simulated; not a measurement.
{"series": "Clusters of 6 Ir atoms", "what_changes": "the substrate", "about": "These values are gathered from the members' own records, and the series may have further members that aren't given here. A pair of members is compared in the methods that have both. The methods disagree on it if two put it in opposite orders, each by more than any stated margin, and it's otherwise too close to tell if one is within that margin. Signs are counted likewise. A percentage is null where the mean size is within the margin. Agreement between methods doesn't show that they're right.", "quantities": [{"quantity": "heaped less flat, for the whole cluster (positive if flat is lower), in eV", "methods_and_checks": ["Slab DFT in our DFT code, on the lowest flat and heaped clusters that a search with learned potentials and DFT found. Each semilocal method relaxed those, and any hybrid's or VASP's values are single points. A positive binding is a gain. One that breaks or much stretches a bond of the slab counts as reacted, and is used only where no other was found, or where most clusters react. A cluster is heaped if an atom sits on top of others, or stands over 1.2 Å above one and clearly further from the slab, so an upright one counts. Any other is called flat, and can be tilted, puckered or even three-dimensional. Either may be a saddle. This method missed our own marks against measurements. In r²SCAN+rVV10, dimers' binding on metals had a median error of 47% (0.09 eV; always guessing the measured median gives 34%), too strong in 6 of 14, with the right sign in 10 of 11 changes over 0.1 eV. Lone atoms' binding, nearly all on metals, had a median error of 26% (0.53 eV; always guessing the measured median gives 15%), too strong in 21 of 26, with the right sign in 48 of 62 changes over 0.1 eV. Whether the flat cluster of six is the lower gave the observed wetting in 50 of 59 pairs, and wrongly said 'wets' in 9 and 'does not wet' in 0, while guessing that metals alone are wetted gets 50. No nitride, silica or passivated face was among these. The search can miss a form's lowest cluster, and the slab, its mesh or a sheet's cell can be too small. A search of twice the effort from another seed, on 25 random pairs whose surface mostly stays intact, ended over 0.1 eV lower for 8 of 129 structures and as much higher for 1 (by at most 1.2 eV, or 11% of that one's binding against free atoms). It found 6 forms that the first hadn't, and missed 3. With a denser mesh (and a metal one layer thicker) or a wider sheet, the binding per atom of 12 clusters of four against free atoms moved by at most 0.09 eV (2%). Heaped less flat moved by at most 0.11 eV (10% of its mean size), but for one case whose new search missed the lowest heap, by 2.0 eV."], "members": [{"member": "Ag(111)", "note": "Its own record lists doubts.", "r²SCAN+rVV10": 0.69, "RPBE": 0.32, "PBEsol": 0.54}, {"member": "Co(0001)", "note": "Its own record lists doubts.", "RPBE": 1.49, "r²SCAN+rVV10": 1.52}, {"member": "Cu(100)", "note": "Its own record lists doubts.", "r²SCAN+rVV10": 1.7, "RPBE": 1.31, "PBEsol": 1.61}, {"member": "Cu(111)", "note": "Its own record lists doubts.", "r²SCAN+rVV10": 1.62, "RPBE": 1.26, "PBEsol": 1.46}, {"member": "Ir(111)", "note": "Its own record lists doubts.", "r²SCAN+rVV10": 1.01, "RPBE": 0.91, "PBEsol": 1.07}, {"member": "Mo(110)", "r²SCAN+rVV10": 2.93, "RPBE": 2.79, "PBEsol": 2.75}, {"member": "Pt(111)", "note": "Its own record lists doubts.", "r²SCAN+rVV10": 0.59, "RPBE": 0.61, "PBEsol": 0.73}, {"member": "Rh(111)", "note": "Its own record lists doubts.", "PBEsol": 1.11, "r²SCAN+rVV10": 1.0, "RPBE": 0.95}, {"member": "Ru(0001)", "note": "Its own record lists doubts.", "r²SCAN+rVV10": 1.81, "RPBE": 1.5, "PBEsol": 1.76}, {"member": "Si(111), with one CH₃ on each top Si atom", "note": "Its flat form's atoms differ in height by 1.2 Å, so that form isn't a level layer. A reacted structure lies 17.6 eV lower in r²SCAN+rVV10. A cluster on top may be only metastable, and bindings can't be compared between metals here. Its own record lists doubts.", "r²SCAN+rVV10": -0.9, "rev-vdW-DF2": -0.71, "HSE06+D3(BJ)": -1.09}, {"member": "Ta(110)", "r²SCAN+rVV10": 3.19, "RPBE": 3.06, "PBEsol": 2.99}, {"member": "TiN(111), with a full layer of O in the places of the next N", "note": "Its own record lists doubts.", "r²SCAN+rVV10": -2.18, "PBEsol": -1.73}, {"member": "TiN(111), with a full layer of O in the places of the next N, and H on one O in three", "note": "Its flat form's atoms differ in height by 1.2 Å, so that form isn't a level layer. A reacted structure lies 1.5 eV lower in r²SCAN+rVV10. Its own record lists doubts.", "r²SCAN+rVV10": -2.75, "PBEsol": -2.73}, {"member": "W(110)", "r²SCAN+rVV10": 3.62, "RPBE": 3.41, "PBEsol": 3.35}, {"member": "a free monolayer of MoS₂, with one top S in 16 missing", "note": "Its flat form's atoms differ in height by 1.1 Å, so that form isn't a level layer. Its own record lists doubts.", "r²SCAN+rVV10": -1.13, "PBEsol": -1.47, "rev-vdW-DF2": -1.37, "HSE06+D3(BJ)": -1.11}, {"member": "bare AlN(10-10)", "note": "Its flat form's atoms differ in height by 1.0 Å, so that form isn't a level layer. Its own record lists doubts.", "r²SCAN+rVV10": 0.77, "PBEsol": 0.78, "rev-vdW-DF2": 0.91, "HSE06+D3(BJ)": 0.52}, {"member": "bare GaN(10-10)", "note": "Its flat form's atoms differ in height by 1.0 Å, so that form isn't a level layer. A reacted structure lies 0.5 eV lower in r²SCAN+rVV10. Its own record lists doubts.", "r²SCAN+rVV10": 0.4, "rev-vdW-DF2": 0.25, "HSE06+D3(BJ)": 0.3}, {"member": "bare IrO₂(110)", "note": "Its own record lists doubts.", "r²SCAN+rVV10": -0.14, "RPBE": 0.0, "PBEsol": -0.21}, {"member": "bare MgO(100)", "note": "Its own record lists doubts.", "r²SCAN+rVV10": -2.09, "PBEsol": -2.3, "rev-vdW-DF2": -1.89, "HSE06+D3(BJ)": -2.2}, {"member": "bare NiAl(110)", "note": "A reacted structure lies 1.0 eV lower in r²SCAN+rVV10. Its own record lists doubts.", "r²SCAN+rVV10": 0.71, "RPBE": 0.59}, {"member": "bare RuAl(110)", "note": "Its own record lists doubts.", "PBEsol": 1.12, "r²SCAN+rVV10": 1.29, "RPBE": 1.15}, {"member": "bare RuO₂(110)", "note": "Its own record lists doubts.", "PBEsol": -0.18, "r²SCAN+rVV10": 0.25, "RPBE": -0.57}, {"member": "bare TaC(100)", "note": "Its own record lists doubts.", "r²SCAN+rVV10": -0.27, "RPBE": -0.46, "PBEsol": -0.1}, {"member": "bare TiC(100)", "note": "Its own record lists doubts.", "r²SCAN+rVV10": 0.98, "RPBE": 0.82, "PBEsol": 1.18}, {"member": "bare TiN(100)", "note": "Its own record lists doubts.", "r²SCAN+rVV10": -0.77, "RPBE": -1.13, "PBEsol": -0.86}, {"member": "bare TiN(111), ending in Ti", "note": "Its own record lists doubts.", "PBEsol": 3.83, "r²SCAN+rVV10": 4.03, "RPBE": 3.51}, {"member": "bare WC(0001), ending in W", "note": "Its own record lists doubts.", "r²SCAN+rVV10": 2.8, "RPBE": 2.34, "PBEsol": 2.69}, {"member": "bare ZrN(100)", "note": "Its flat form's atoms differ in height by 1.0 Å, so that form isn't a level layer. Its own record lists doubts.", "r²SCAN+rVV10": -1.02, "RPBE": -1.18, "PBEsol": -1.49}, {"member": "bare monoclinic HfO₂(-111)", "note": "In rev-vdW-DF2 its lone adatom is another, from a wider search. Its own record lists doubts.", "r²SCAN+rVV10": 0.07, "PBEsol": 0.03, "rev-vdW-DF2": 0.28, "HSE06+D3(BJ)": -0.26}, {"member": "bare monoclinic WO₃(001)", "note": "Its own record lists doubts.", "r²SCAN+rVV10": -2.11, "PBEsol": -2.38, "rev-vdW-DF2": -2.25, "HSE06+D3(BJ)": -2.35}, {"member": "bare monoclinic ZrO₂(-111)", "note": "Its own record lists doubts.", "r²SCAN+rVV10": -0.11, "PBEsol": -0.4, "rev-vdW-DF2": -0.03, "HSE06+D3(BJ)": -0.6}, {"member": "bare rutile TiO₂(110)", "note": "Its own record lists doubts.", "r²SCAN+rVV10": -0.66, "PBEsol": -0.61, "rev-vdW-DF2": -0.55, "HSE06+D3(BJ)": -0.64}, {"member": "bare wurtzite ZnO(10-10)", "note": "Its flat form's atoms differ in height by 1.2 Å, so that form isn't a level layer. A reacted structure lies 1.6 eV lower in r²SCAN+rVV10. Its own record lists doubts.", "r²SCAN+rVV10": 0.06, "PBEsol": -0.18, "rev-vdW-DF2": 0.04, "HSE06+D3(BJ)": 0.03}, {"member": "bare α-Al₂O₃(0001)", "note": "Its flat form's atoms differ in height by 1.4 Å, so that form isn't a level layer. Its own record lists doubts.", "r²SCAN+rVV10": -0.12, "PBEsol": -0.08, "rev-vdW-DF2": -0.13, "HSE06+D3(BJ)": 0.03}, {"member": "bare α-MoO₃(010)", "note": "Its flat form's atoms differ in height by 1.0 Å, so that form isn't a level layer. Its own record lists doubts.", "r²SCAN+rVV10": -0.09, "PBEsol": -0.01, "rev-vdW-DF2": -0.3, "HSE06+D3(BJ)": 0.1}, {"member": "bare β-Mo₂N(001)", "note": "Its flat form's atoms differ in height by 0.9 Å, so that form isn't a level layer. A reacted structure lies 0.5 eV lower in PBEsol. Its own record lists doubts.", "PBEsol": 0.36, "r²SCAN+rVV10": 0.32, "RPBE": 0.2}, {"member": "bare β-Si₃N₄(0001)", "note": "Its own record lists doubts.", "r²SCAN+rVV10": 0.21, "PBEsol": -0.02, "rev-vdW-DF2": 0.01, "HSE06+D3(BJ)": 0.88}, {"member": "fluorinated α-Al₂O₃(0001), with 15.3 bridging F per nm²", "note": "Its flat form's atoms differ in height by 1.1 Å, so that form isn't a level layer. Its own record lists doubts.", "r²SCAN+rVV10": -0.61, "PBEsol": -0.57, "rev-vdW-DF2": -0.26, "HSE06+D3(BJ)": -0.56}, {"member": "graphene", "note": "In PBEsol its lone adatom is another, from a wider search. Its own record lists doubts.", "r²SCAN+rVV10": -1.04, "PBEsol": -1.22, "rev-vdW-DF2": -0.82}, {"member": "monolayer 1T-PtSe₂", "note": "A reacted structure lies 1.7 eV lower in r²SCAN+rVV10. Its own record lists doubts.", "r²SCAN+rVV10": -0.56, "PBEsol": -0.55, "rev-vdW-DF2": -0.37, "HSE06+D3(BJ)": -1.04}, {"member": "monolayer MoSe₂", "note": "Its own record lists doubts.", "r²SCAN+rVV10": -1.5, "PBEsol": -1.47, "rev-vdW-DF2": -1.3, "HSE06+D3(BJ)": -1.43}, {"member": "monolayer MoS₂", "note": "Its own record lists doubts.", "r²SCAN+rVV10": -0.83, "PBEsol": -0.45, "rev-vdW-DF2": -0.6, "HSE06+D3(BJ)": -0.63}, {"member": "monolayer MoTe₂", "note": "Its flat form's atoms differ in height by 1.0 Å, so that form isn't a level layer. A reacted structure lies 2.0 eV lower in r²SCAN+rVV10. Its own record lists doubts.", "r²SCAN+rVV10": -1.14, "PBEsol": -1.17, "rev-vdW-DF2": -1.16, "HSE06+D3(BJ)": -1.0}, {"member": "monolayer WSe₂", "note": "Its own record lists doubts.", "r²SCAN+rVV10": -1.54, "PBEsol": -1.53, "rev-vdW-DF2": -1.34, "HSE06+D3(BJ)": -1.53}, {"member": "monolayer WS₂", "note": "Its own record lists doubts.", "r²SCAN+rVV10": -1.29, "PBEsol": -0.85, "rev-vdW-DF2": -1.01, "HSE06+D3(BJ)": -1.07}, {"member": "monolayer h-BN", "note": "Its flat form's atoms differ in height by 1.0 Å, so that form isn't a level layer. In rev-vdW-DF2 its lone adatom is another, from a wider search.", "r²SCAN+rVV10": -2.05, "PBEsol": -2.28, "rev-vdW-DF2": -1.91, "HSE06+D3(BJ)": -2.31}, {"member": "α-cristobalite SiO₂(101) with 2.4 OSiMe₃ and 2.4 OH per nm²", "note": "Its flat form's atoms differ in height by 1.1 Å, so that form isn't a level layer. A reacted structure lies 1.4 eV lower in r²SCAN+rVV10. Its own record lists doubts.", "r²SCAN+rVV10": -1.17, "rev-vdW-DF2": -0.86, "HSE06+D3(BJ)": -1.03}, {"member": "α-cristobalite SiO₂(101) with 4.9 F per nm²", "note": "Its flat form's atoms differ in height by 1.4 Å, so that form isn't a level layer. Its own record lists doubts.", "r²SCAN+rVV10": -1.42, "rev-vdW-DF2": -0.87, "HSE06+D3(BJ)": -1.3}, {"member": "α-cristobalite SiO₂(101) with 4.9 NH₂ per nm²", "note": "Its own record lists doubts.", "r²SCAN+rVV10": -2.13, "PBEsol": -1.48, "rev-vdW-DF2": -1.91, "HSE06+D3(BJ)": -2.14}, {"member": "α-cristobalite SiO₂(101) with 4.9 single silanols per nm²", "note": "Its flat form's atoms differ in height by 1.3 Å, so that form isn't a level layer. A reacted structure lies 1.1 eV lower in r²SCAN+rVV10. Its own record lists doubts.", "r²SCAN+rVV10": -1.01, "HSE06+D3(BJ)": -1.07}, {"member": "β-Si₃N₄(10-10) with 4.5 NH₂ and 4.5 NH per nm²", "note": "Its flat form's atoms differ in height by 1.1 Å, so that form isn't a level layer. Its heaped form reaches 1.5 Å deeper than the flat one, into the surface or a hollow of it, and so isn't a mound on top. Its own record lists doubts.", "r²SCAN+rVV10": -0.39, "PBEsol": -0.82, "rev-vdW-DF2": -0.3, "HSE06+D3(BJ)": -1.06}]}, {"quantity": "binding per atom, against lone adatoms, in eV", "methods_and_checks": ["Slab DFT in our DFT code, on the lowest flat and heaped clusters that a search with learned potentials and DFT found. Each semilocal method relaxed those, and any hybrid's or VASP's values are single points. A positive binding is a gain. One that breaks or much stretches a bond of the slab counts as reacted, and is used only where no other was found, or where most clusters react. A cluster is heaped if an atom sits on top of others, or stands over 1.2 Å above one and clearly further from the slab, so an upright one counts. Any other is called flat, and can be tilted, puckered or even three-dimensional. Either may be a saddle. This method missed our own marks against measurements. In r²SCAN+rVV10, dimers' binding on metals had a median error of 47% (0.09 eV; always guessing the measured median gives 34%), too strong in 6 of 14, with the right sign in 10 of 11 changes over 0.1 eV. Lone atoms' binding, nearly all on metals, had a median error of 26% (0.53 eV; always guessing the measured median gives 15%), too strong in 21 of 26, with the right sign in 48 of 62 changes over 0.1 eV. Whether the flat cluster of six is the lower gave the observed wetting in 50 of 59 pairs, and wrongly said 'wets' in 9 and 'does not wet' in 0, while guessing that metals alone are wetted gets 50. No nitride, silica or passivated face was among these. The search can miss a form's lowest cluster, and the slab, its mesh or a sheet's cell can be too small. A search of twice the effort from another seed, on 25 random pairs whose surface mostly stays intact, ended over 0.1 eV lower for 8 of 129 structures and as much higher for 1 (by at most 1.2 eV, or 11% of that one's binding against free atoms). It found 6 forms that the first hadn't, and missed 3. With a denser mesh (and a metal one layer thicker) or a wider sheet, the binding per atom of 12 clusters of four against free atoms moved by at most 0.09 eV (2%). Heaped less flat moved by at most 0.11 eV (10% of its mean size), but for one case whose new search missed the lowest heap, by 2.0 eV."], "members": [{"member": "Ag(111)", "note": "Its own record lists doubts.", "r²SCAN+rVV10": 2.15, "RPBE": 2.07, "PBEsol": 2.31}, {"member": "Co(0001)", "note": "Its own record lists doubts.", "RPBE": 0.69, "r²SCAN+rVV10": 0.69}, {"member": "Cu(100)", "note": "Its own record lists doubts.", "r²SCAN+rVV10": 1.28, "RPBE": 1.1, "PBEsol": 1.3}, {"member": "Cu(111)", "note": "Its own record lists doubts.", "r²SCAN+rVV10": 1.8, "RPBE": 1.55, "PBEsol": 1.81}, {"member": "Ir(111)", "note": "Its own record lists doubts.", "r²SCAN+rVV10": 1.04, "RPBE": 0.87, "PBEsol": 1.09}, {"member": "Mo(110)", "r²SCAN+rVV10": 0.26, "RPBE": 0.17, "PBEsol": 0.3}, {"member": "Pt(111)", "note": "Its own record lists doubts.", "r²SCAN+rVV10": 1.14, "RPBE": 1.01, "PBEsol": 1.35}, {"member": "Rh(111)", "note": "Its own record lists doubts.", "PBEsol": 1.32, "r²SCAN+rVV10": 1.21, "RPBE": 1.08}, {"member": "Ru(0001)", "note": "Its own record lists doubts.", "r²SCAN+rVV10": 0.7, "RPBE": 0.54, "PBEsol": 0.76}, {"member": "Si(111), with one CH₃ on each top Si atom", "note": "In r²SCAN+rVV10 the lone adatom has sunk into the surface, while 6 of the 6 atoms of the cluster that the energies use lie over 1.5 Å higher. So its bindings against lone adatoms include the cost of bringing those up, and don't say how atoms bind when they meet on top of the surface. Its flat form's atoms differ in height by 1.2 Å, so that form isn't a level layer. A reacted structure lies 17.6 eV lower in r²SCAN+rVV10. A cluster on top may be only metastable, and bindings can't be compared between metals here. Its own record lists doubts.", "r²SCAN+rVV10": -1.48, "PBEsol": -1.85, "rev-vdW-DF2": -1.27, "HSE06+D3(BJ)": -1.71}, {"member": "Ta(110)", "r²SCAN+rVV10": -0.12, "RPBE": -0.17, "PBEsol": -0.05}, {"member": "Ti(0001)", "note": "Its own record lists doubts.", "PBEsol": -0.06, "r²SCAN+rVV10": 0.23, "RPBE": -0.1}, {"member": "TiN(111), with a full layer of NH in the places of the next N", "note": "A reacted structure lies 2.7 eV lower in r²SCAN+rVV10. Its own record lists doubts.", "r²SCAN+rVV10": 1.63, "RPBE": 1.65, "PBEsol": 1.0}, {"member": "TiN(111), with a full layer of O in the places of the next N", "note": "Its own record lists doubts.", "r²SCAN+rVV10": 3.0, "RPBE": 3.08, "PBEsol": 3.12}, {"member": "TiN(111), with a full layer of O in the places of the next N, and H on one O in three", "note": "Its flat form's atoms differ in height by 1.2 Å, so that form isn't a level layer. A reacted structure lies 1.5 eV lower in r²SCAN+rVV10. Its own record lists doubts.", "r²SCAN+rVV10": 3.19, "RPBE": 3.25}, {"member": "W(110)", "r²SCAN+rVV10": 0.25, "RPBE": 0.16, "PBEsol": 0.28}, {"member": "a free monolayer of MoS₂, with one top S in 16 missing", "note": "The lone adatom sits in the cell's one vacancy, so a binding against lone adatoms or smaller clusters sets one cluster on one vacancy against parts that each have their own. It's far weaker than the binding of an atom that arrives over the perfect sheet, and a negative value doesn't mean that the atoms repel. Its flat form's atoms differ in height by 1.1 Å, so that form isn't a level layer. Its own record lists doubts.", "r²SCAN+rVV10": -0.21, "PBEsol": -0.02, "rev-vdW-DF2": -0.13, "HSE06+D3(BJ)": -0.54}, {"member": "bare AlN(10-10)", "note": "Its flat form's atoms differ in height by 1.0 Å, so that form isn't a level layer. Its own record lists doubts.", "r²SCAN+rVV10": 1.83, "PBEsol": 1.92, "rev-vdW-DF2": 1.89, "HSE06+D3(BJ)": 1.55}, {"member": "bare GaN(10-10)", "note": "Its flat form's atoms differ in height by 1.0 Å, so that form isn't a level layer. A reacted structure lies 0.5 eV lower in r²SCAN+rVV10. Its own record lists doubts.", "r²SCAN+rVV10": 1.82, "PBEsol": 2.11, "rev-vdW-DF2": 1.9, "HSE06+D3(BJ)": 1.59}, {"member": "bare IrO₂(110)", "note": "Its own record lists doubts.", "r²SCAN+rVV10": 1.65, "RPBE": 1.64, "PBEsol": 1.97}, {"member": "bare MgO(100)", "note": "Its own record lists doubts.", "r²SCAN+rVV10": 2.74, "PBEsol": 3.17, "rev-vdW-DF2": 2.88, "HSE06+D3(BJ)": 2.36}, {"member": "bare NiAl(110)", "note": "A reacted structure lies 1.0 eV lower in r²SCAN+rVV10. Its own record lists doubts.", "r²SCAN+rVV10": 0.69, "RPBE": 0.63}, {"member": "bare RuAl(110)", "note": "Its own record lists doubts.", "PBEsol": 0.7, "r²SCAN+rVV10": 0.75, "RPBE": 0.65}, {"member": "bare RuO₂(110)", "note": "Its own record lists doubts.", "PBEsol": 1.8, "r²SCAN+rVV10": 1.87, "RPBE": 1.4}, {"member": "bare TaC(100)", "note": "Its own record lists doubts.", "r²SCAN+rVV10": 0.84, "RPBE": 0.69, "PBEsol": 0.86}, {"member": "bare TiC(100)", "note": "Its own record lists doubts.", "r²SCAN+rVV10": 1.2, "RPBE": 1.08, "PBEsol": 1.22}, {"member": "bare TiN(100)", "note": "Its own record lists doubts.", "r²SCAN+rVV10": 1.16, "RPBE": 1.12, "PBEsol": 1.28}, {"member": "bare TiN(111), ending in Ti", "note": "Its own record lists doubts.", "PBEsol": 0.05, "r²SCAN+rVV10": 0.14, "RPBE": -0.09}, {"member": "bare WC(0001), ending in W", "note": "Its own record lists doubts.", "r²SCAN+rVV10": 0.35, "RPBE": 0.19, "PBEsol": 0.36}, {"member": "bare ZrN(100)", "note": "Its flat form's atoms differ in height by 1.0 Å, so that form isn't a level layer. Its own record lists doubts.", "r²SCAN+rVV10": 0.68, "RPBE": 0.69, "PBEsol": 0.88}, {"member": "bare monoclinic HfO₂(-111)", "note": "In rev-vdW-DF2 its lone adatom is another, from a wider search. Its own record lists doubts.", "r²SCAN+rVV10": 2.13, "PBEsol": 2.33, "rev-vdW-DF2": 2.22, "HSE06+D3(BJ)": 1.96}, {"member": "bare monoclinic WO₃(001)", "note": "Its own record lists doubts.", "r²SCAN+rVV10": 1.37, "PBEsol": 1.3, "rev-vdW-DF2": 1.41, "HSE06+D3(BJ)": 1.52}, {"member": "bare monoclinic ZrO₂(-111)", "note": "Its own record lists doubts.", "r²SCAN+rVV10": 2.02, "PBEsol": 2.11, "rev-vdW-DF2": 2.08, "HSE06+D3(BJ)": 1.91}, {"member": "bare rutile TiO₂(110)", "note": "Its own record lists doubts.", "r²SCAN+rVV10": 2.43, "HSE06+D3(BJ)": 2.15}, {"member": "bare wurtzite ZnO(10-10)", "note": "Its flat form's atoms differ in height by 1.2 Å, so that form isn't a level layer. A reacted structure lies 1.6 eV lower in r²SCAN+rVV10. Its own record lists doubts.", "r²SCAN+rVV10": 2.36, "PBEsol": 2.78, "HSE06+D3(BJ)": 2.07}, {"member": "bare α-Al₂O₃(0001)", "note": "Its flat form's atoms differ in height by 1.4 Å, so that form isn't a level layer. Its own record lists doubts.", "r²SCAN+rVV10": 2.76, "PBEsol": 3.12, "rev-vdW-DF2": 2.86, "HSE06+D3(BJ)": 2.5}, {"member": "bare α-MoO₃(010)", "note": "Its flat form's atoms differ in height by 1.0 Å, so that form isn't a level layer. Its own record lists doubts.", "r²SCAN+rVV10": 0.75, "PBEsol": 0.8, "rev-vdW-DF2": 0.8, "HSE06+D3(BJ)": 0.54}, {"member": "bare β-Mo₂N(001)", "note": "Its flat form's atoms differ in height by 0.9 Å, so that form isn't a level layer. A reacted structure lies 0.5 eV lower in PBEsol. Its own record lists doubts.", "PBEsol": 0.26, "r²SCAN+rVV10": 0.3, "RPBE": 0.12}, {"member": "bare β-Si₃N₄(0001)", "note": "Its own record lists doubts.", "r²SCAN+rVV10": 0.26, "PBEsol": 0.13, "rev-vdW-DF2": 0.25, "HSE06+D3(BJ)": 0.22}, {"member": "fluorinated α-Al₂O₃(0001), with 15.3 bridging F per nm²", "note": "Its flat form's atoms differ in height by 1.1 Å, so that form isn't a level layer. Its own record lists doubts.", "r²SCAN+rVV10": 3.83, "PBEsol": 4.7, "rev-vdW-DF2": 4.17, "HSE06+D3(BJ)": 3.23}, {"member": "graphene", "note": "In PBEsol its lone adatom is another, from a wider search. Its own record lists doubts.", "r²SCAN+rVV10": 3.07, "PBEsol": 3.2, "rev-vdW-DF2": 3.05}, {"member": "hydroxylated α-Al₂O₃(0001), with 15.3 bridging OH per nm²", "note": "Its own record lists doubts.", "r²SCAN+rVV10": 3.07, "PBEsol": 3.48, "rev-vdW-DF2": 3.2, "HSE06+D3(BJ)": 2.59}, {"member": "monolayer 1T-PtSe₂", "note": "A reacted structure lies 1.7 eV lower in r²SCAN+rVV10. Its own record lists doubts.", "r²SCAN+rVV10": 1.98, "PBEsol": 1.98, "rev-vdW-DF2": 1.86, "HSE06+D3(BJ)": 1.96}, {"member": "monolayer MoSe₂", "note": "Its own record lists doubts.", "r²SCAN+rVV10": 1.81, "PBEsol": 1.71, "rev-vdW-DF2": 1.81, "HSE06+D3(BJ)": 1.47}, {"member": "monolayer MoS₂", "note": "Its own record lists doubts.", "r²SCAN+rVV10": 1.64, "PBEsol": 1.51, "rev-vdW-DF2": 1.64, "HSE06+D3(BJ)": 1.36}, {"member": "monolayer MoTe₂", "note": "Its flat form's atoms differ in height by 1.0 Å, so that form isn't a level layer. A reacted structure lies 2.0 eV lower in r²SCAN+rVV10. Its own record lists doubts.", "r²SCAN+rVV10": 1.36, "PBEsol": 1.39, "rev-vdW-DF2": 1.41, "HSE06+D3(BJ)": 1.16}, {"member": "monolayer WSe₂", "note": "Its own record lists doubts.", "r²SCAN+rVV10": 2.08, "PBEsol": 1.94, "rev-vdW-DF2": 2.05, "HSE06+D3(BJ)": 1.72}, {"member": "monolayer WS₂", "note": "Its own record lists doubts.", "r²SCAN+rVV10": 1.94, "PBEsol": 1.77, "rev-vdW-DF2": 1.91, "HSE06+D3(BJ)": 1.63}, {"member": "monolayer h-BN", "note": "Its flat form's atoms differ in height by 1.0 Å, so that form isn't a level layer. In rev-vdW-DF2 its lone adatom is another, from a wider search.", "r²SCAN+rVV10": 3.28, "PBEsol": 3.47, "rev-vdW-DF2": 3.29, "HSE06+D3(BJ)": 3.06}, {"member": "α-cristobalite SiO₂(101) with 2.4 OSiMe₃ and 2.4 OH per nm²", "note": "Its flat form's atoms differ in height by 1.1 Å, so that form isn't a level layer. A reacted structure lies 1.4 eV lower in r²SCAN+rVV10. Its own record lists doubts.", "rev-vdW-DF2": 2.6, "HSE06+D3(BJ)": 2.19}, {"member": "α-cristobalite SiO₂(101) with 4.9 Cl per nm²", "note": "A reacted structure lies 3.4 eV lower in r²SCAN+rVV10. Its own record lists doubts.", "r²SCAN+rVV10": 2.58, "PBEsol": 2.64, "rev-vdW-DF2": 2.7, "HSE06+D3(BJ)": 2.14}, {"member": "α-cristobalite SiO₂(101) with 4.9 F per nm²", "note": "In r²SCAN+rVV10 the lone adatom has sunk into the surface, while 6 of the 6 atoms of the cluster that the energies use lie over 1.5 Å higher. So its bindings against lone adatoms include the cost of bringing those up, and don't say how atoms bind when they meet on top of the surface. Its flat form's atoms differ in height by 1.4 Å, so that form isn't a level layer. Its own record lists doubts.", "r²SCAN+rVV10": 3.25, "PBEsol": 3.29, "HSE06+D3(BJ)": 2.99}, {"member": "α-cristobalite SiO₂(101) with 4.9 NH₂ per nm²", "note": "Its own record lists doubts.", "r²SCAN+rVV10": 1.48, "PBEsol": 1.45, "rev-vdW-DF2": 1.55, "HSE06+D3(BJ)": 1.13}, {"member": "α-cristobalite SiO₂(101) with 4.9 Si–CH₃ per nm²", "note": "A reacted structure lies 1.3 eV lower in r²SCAN+rVV10. Its own record lists doubts.", "r²SCAN+rVV10": 3.57, "PBEsol": 4.4, "rev-vdW-DF2": 3.99, "HSE06+D3(BJ)": 3.12}, {"member": "α-cristobalite SiO₂(101) with 4.9 single silanols per nm²", "note": "Its flat form's atoms differ in height by 1.3 Å, so that form isn't a level layer. A reacted structure lies 1.1 eV lower in r²SCAN+rVV10. Its own record lists doubts.", "r²SCAN+rVV10": 3.0, "PBEsol": 2.99, "rev-vdW-DF2": 3.08, "HSE06+D3(BJ)": 2.71}, {"member": "β-Si₃N₄(10-10) with 4.5 NH₂ and 4.5 NH per nm²", "note": "Its flat form's atoms differ in height by 1.1 Å, so that form isn't a level layer. Its heaped form reaches 1.5 Å deeper than the flat one, into the surface or a hollow of it, and so isn't a mound on top. Its own record lists doubts.", "r²SCAN+rVV10": 2.29, "PBEsol": 2.15, "rev-vdW-DF2": 2.36, "HSE06+D3(BJ)": 1.92}]}, {"quantity": "energy per atom over the bulk metal, in eV", "methods_and_checks": ["Slab DFT in our DFT code, on the lowest flat and heaped clusters that a search with learned potentials and DFT found. Each semilocal method relaxed those, and any hybrid's or VASP's values are single points. A positive binding is a gain. One that breaks or much stretches a bond of the slab counts as reacted, and is used only where no other was found, or where most clusters react. A cluster is heaped if an atom sits on top of others, or stands over 1.2 Å above one and clearly further from the slab, so an upright one counts. Any other is called flat, and can be tilted, puckered or even three-dimensional. Either may be a saddle. This method missed our own marks against measurements. In r²SCAN+rVV10, dimers' binding on metals had a median error of 47% (0.09 eV; always guessing the measured median gives 34%), too strong in 6 of 14, with the right sign in 10 of 11 changes over 0.1 eV. Lone atoms' binding, nearly all on metals, had a median error of 26% (0.53 eV; always guessing the measured median gives 15%), too strong in 21 of 26, with the right sign in 48 of 62 changes over 0.1 eV. Whether the flat cluster of six is the lower gave the observed wetting in 50 of 59 pairs, and wrongly said 'wets' in 9 and 'does not wet' in 0, while guessing that metals alone are wetted gets 50. No nitride, silica or passivated face was among these. The search can miss a form's lowest cluster, and the slab, its mesh or a sheet's cell can be too small. A search of twice the effort from another seed, on 25 random pairs whose surface mostly stays intact, ended over 0.1 eV lower for 8 of 129 structures and as much higher for 1 (by at most 1.2 eV, or 11% of that one's binding against free atoms). It found 6 forms that the first hadn't, and missed 3. With a denser mesh (and a metal one layer thicker) or a wider sheet, the binding per atom of 12 clusters of four against free atoms moved by at most 0.09 eV (2%). Heaped less flat moved by at most 0.11 eV (10% of its mean size), but for one case whose new search missed the lowest heap, by 2.0 eV."], "members": [{"member": "Ag(111)", "note": "Its own record lists doubts.", "r²SCAN+rVV10": 2.14, "RPBE": 1.87, "PBEsol": 2.21}, {"member": "Co(0001)", "note": "Its own record lists doubts.", "RPBE": 0.86, "r²SCAN+rVV10": 1.04}, {"member": "Cu(100)", "note": "Its own record lists doubts.", "r²SCAN+rVV10": 1.27, "RPBE": 1.13, "PBEsol": 1.33}, {"member": "Cu(111)", "note": "Its own record lists doubts.", "r²SCAN+rVV10": 1.59, "RPBE": 1.39, "PBEsol": 1.67}, {"member": "Ir(111)", "note": "Its own record lists doubts.", "r²SCAN+rVV10": 1.12, "RPBE": 0.94, "PBEsol": 1.15}, {"member": "Mo(110)", "r²SCAN+rVV10": -0.1, "RPBE": -0.33, "PBEsol": -0.06}, {"member": "Pt(111)", "note": "Its own record lists doubts.", "r²SCAN+rVV10": 1.4, "RPBE": 1.21, "PBEsol": 1.45}, {"member": "Rh(111)", "note": "Its own record lists doubts.", "PBEsol": 1.2, "r²SCAN+rVV10": 1.21, "RPBE": 1.01}, {"member": "Ru(0001)", "note": "Its own record lists doubts.", "r²SCAN+rVV10": 0.74, "RPBE": 0.56, "PBEsol": 0.75}, {"member": "Si(111), with one CH₃ on each top Si atom", "note": "Its flat form's atoms differ in height by 1.2 Å, so that form isn't a level layer. A reacted structure lies 17.6 eV lower in r²SCAN+rVV10. A cluster on top may be only metastable, and bindings can't be compared between metals here. Its own record lists doubts.", "r²SCAN+rVV10": 3.38, "PBEsol": 3.42, "rev-vdW-DF2": 3.25}, {"member": "Ta(110)", "r²SCAN+rVV10": -0.73, "RPBE": -0.92, "PBEsol": -0.53}, {"member": "Ti(0001)", "note": "Its own record lists doubts.", "PBEsol": -0.81, "r²SCAN+rVV10": -0.69, "RPBE": -1.04}, {"member": "TiN(111), with a full layer of NH in the places of the next N", "note": "A reacted structure lies 2.7 eV lower in r²SCAN+rVV10. Its own record lists doubts.", "r²SCAN+rVV10": 2.95, "RPBE": 2.52, "PBEsol": 2.94}, {"member": "TiN(111), with a full layer of O in the places of the next N", "note": "Its own record lists doubts.", "r²SCAN+rVV10": 2.94, "RPBE": 2.54, "PBEsol": 3.0}, {"member": "TiN(111), with a full layer of O in the places of the next N, and H on one O in three", "note": "Its flat form's atoms differ in height by 1.2 Å, so that form isn't a level layer. A reacted structure lies 1.5 eV lower in r²SCAN+rVV10. Its own record lists doubts.", "r²SCAN+rVV10": 3.01, "RPBE": 2.52, "PBEsol": 3.06}, {"member": "W(110)", "r²SCAN+rVV10": -0.43, "RPBE": -0.63, "PBEsol": -0.33}, {"member": "a free monolayer of MoS₂, with one top S in 16 missing", "note": "Its flat form's atoms differ in height by 1.1 Å, so that form isn't a level layer. Its own record lists doubts.", "r²SCAN+rVV10": 2.34, "PBEsol": 2.24, "rev-vdW-DF2": 2.2}, {"member": "bare AlN(10-10)", "note": "Its flat form's atoms differ in height by 1.0 Å, so that form isn't a level layer. Its own record lists doubts.", "r²SCAN+rVV10": 1.91, "PBEsol": 1.94, "rev-vdW-DF2": 1.78}, {"member": "bare GaN(10-10)", "note": "Its flat form's atoms differ in height by 1.0 Å, so that form isn't a level layer. A reacted structure lies 0.5 eV lower in r²SCAN+rVV10. Its own record lists doubts.", "r²SCAN+rVV10": 1.98, "PBEsol": 2.06, "rev-vdW-DF2": 1.85}, {"member": "bare IrO₂(110)", "note": "Its own record lists doubts.", "r²SCAN+rVV10": 1.52, "RPBE": 1.44, "PBEsol": 1.68}, {"member": "bare MgO(100)", "note": "Its own record lists doubts.", "r²SCAN+rVV10": 2.76, "PBEsol": 2.8, "rev-vdW-DF2": 2.65}, {"member": "bare NiAl(110)", "note": "A reacted structure lies 1.0 eV lower in r²SCAN+rVV10. Its own record lists doubts.", "r²SCAN+rVV10": 1.19, "RPBE": 0.95}, {"member": "bare RuAl(110)", "note": "Its own record lists doubts.", "PBEsol": 0.79, "r²SCAN+rVV10": 0.77, "RPBE": 0.57}, {"member": "bare RuO₂(110)", "note": "Its own record lists doubts.", "PBEsol": 1.82, "r²SCAN+rVV10": 1.76, "RPBE": 1.51}, {"member": "bare TaC(100)", "note": "Its own record lists doubts.", "r²SCAN+rVV10": 1.06, "RPBE": 0.84, "PBEsol": 1.06}, {"member": "bare TiC(100)", "note": "Its own record lists doubts.", "r²SCAN+rVV10": 1.31, "RPBE": 1.07, "PBEsol": 1.21}, {"member": "bare TiN(100)", "note": "Its own record lists doubts.", "r²SCAN+rVV10": 1.74, "RPBE": 1.51, "PBEsol": 1.8}, {"member": "bare TiN(111), ending in Ti", "note": "Its own record lists doubts.", "PBEsol": -0.33, "r²SCAN+rVV10": -0.42, "RPBE": -0.61}, {"member": "bare WC(0001), ending in W", "note": "Its own record lists doubts.", "r²SCAN+rVV10": -0.11, "RPBE": -0.25, "PBEsol": -0.09}, {"member": "bare ZrN(100)", "note": "Its flat form's atoms differ in height by 1.0 Å, so that form isn't a level layer. Its own record lists doubts.", "r²SCAN+rVV10": 1.16, "RPBE": 1.01, "PBEsol": 1.31}, {"member": "bare monoclinic HfO₂(-111)", "note": "In rev-vdW-DF2 its lone adatom is another, from a wider search. Its own record lists doubts.", "r²SCAN+rVV10": 2.45, "PBEsol": 2.53, "rev-vdW-DF2": 2.36}, {"member": "bare monoclinic WO₃(001)", "note": "Its own record lists doubts.", "r²SCAN+rVV10": 2.39, "PBEsol": 2.33, "rev-vdW-DF2": 2.25}, {"member": "bare monoclinic ZrO₂(-111)", "note": "Its own record lists doubts.", "r²SCAN+rVV10": 2.44, "PBEsol": 2.47, "rev-vdW-DF2": 2.36}, {"member": "bare rutile TiO₂(110)", "note": "Its own record lists doubts.", "r²SCAN+rVV10": 2.48, "PBEsol": 2.55, "rev-vdW-DF2": 2.38}, {"member": "bare wurtzite ZnO(10-10)", "note": "Its flat form's atoms differ in height by 1.2 Å, so that form isn't a level layer. A reacted structure lies 1.6 eV lower in r²SCAN+rVV10. Its own record lists doubts.", "r²SCAN+rVV10": 2.46, "PBEsol": 2.52, "rev-vdW-DF2": 2.33}, {"member": "bare α-Al₂O₃(0001)", "note": "Its flat form's atoms differ in height by 1.4 Å, so that form isn't a level layer. Its own record lists doubts.", "r²SCAN+rVV10": 2.61, "PBEsol": 2.73, "rev-vdW-DF2": 2.5}, {"member": "bare α-MoO₃(010)", "note": "Its flat form's atoms differ in height by 1.0 Å, so that form isn't a level layer. Its own record lists doubts.", "r²SCAN+rVV10": 2.53, "PBEsol": 2.49, "rev-vdW-DF2": 2.36}, {"member": "bare β-Mo₂N(001)", "note": "Its flat form's atoms differ in height by 0.9 Å, so that form isn't a level layer. A reacted structure lies 0.5 eV lower in PBEsol. Its own record lists doubts.", "PBEsol": 0.9, "r²SCAN+rVV10": 0.87, "RPBE": 0.74}, {"member": "bare β-Si₃N₄(0001)", "note": "Its own record lists doubts.", "r²SCAN+rVV10": 1.31, "PBEsol": 1.38, "rev-vdW-DF2": 1.24}, {"member": "fluorinated α-Al₂O₃(0001), with 15.3 bridging F per nm²", "note": "Its flat form's atoms differ in height by 1.1 Å, so that form isn't a level layer. Its own record lists doubts.", "r²SCAN+rVV10": 3.49, "PBEsol": 3.62, "rev-vdW-DF2": 3.37}, {"member": "graphene", "note": "In PBEsol its lone adatom is another, from a wider search. Its own record lists doubts.", "r²SCAN+rVV10": 3.33, "PBEsol": 3.3, "rev-vdW-DF2": 3.14}, {"member": "hydroxylated α-Al₂O₃(0001), with 15.3 bridging OH per nm²", "note": "Its own record lists doubts.", "r²SCAN+rVV10": 3.1, "PBEsol": 3.15, "rev-vdW-DF2": 2.93}, {"member": "monolayer 1T-PtSe₂", "note": "A reacted structure lies 1.7 eV lower in r²SCAN+rVV10. Its own record lists doubts.", "r²SCAN+rVV10": 2.71, "PBEsol": 2.63, "rev-vdW-DF2": 2.53}, {"member": "monolayer MoSe₂", "note": "Its own record lists doubts.", "r²SCAN+rVV10": 2.88, "PBEsol": 2.91, "rev-vdW-DF2": 2.75}, {"member": "monolayer MoS₂", "note": "Its own record lists doubts.", "r²SCAN+rVV10": 2.75, "PBEsol": 2.78, "rev-vdW-DF2": 2.62}, {"member": "monolayer MoTe₂", "note": "Its flat form's atoms differ in height by 1.0 Å, so that form isn't a level layer. A reacted structure lies 2.0 eV lower in r²SCAN+rVV10. Its own record lists doubts.", "r²SCAN+rVV10": 2.78, "PBEsol": 2.73, "rev-vdW-DF2": 2.65}, {"member": "monolayer WSe₂", "note": "Its own record lists doubts.", "r²SCAN+rVV10": 2.96, "PBEsol": 2.99, "rev-vdW-DF2": 2.82}, {"member": "monolayer WS₂", "note": "Its own record lists doubts.", "r²SCAN+rVV10": 2.84, "PBEsol": 2.87, "rev-vdW-DF2": 2.71}, {"member": "monolayer h-BN", "note": "Its flat form's atoms differ in height by 1.0 Å, so that form isn't a level layer. In rev-vdW-DF2 its lone adatom is another, from a wider search.", "r²SCAN+rVV10": 3.24, "PBEsol": 3.28, "rev-vdW-DF2": 3.11}, {"member": "α-cristobalite SiO₂(101) with 2.4 OSiMe₃ and 2.4 OH per nm²", "note": "Its flat form's atoms differ in height by 1.1 Å, so that form isn't a level layer. A reacted structure lies 1.4 eV lower in r²SCAN+rVV10. Its own record lists doubts.", "r²SCAN+rVV10": 3.22, "rev-vdW-DF2": 3.15}, {"member": "α-cristobalite SiO₂(101) with 4.9 Cl per nm²", "note": "A reacted structure lies 3.4 eV lower in r²SCAN+rVV10. Its own record lists doubts.", "r²SCAN+rVV10": 3.39, "PBEsol": 3.43, "rev-vdW-DF2": 3.25}, {"member": "α-cristobalite SiO₂(101) with 4.9 F per nm²", "note": "Its flat form's atoms differ in height by 1.4 Å, so that form isn't a level layer. Its own record lists doubts.", "r²SCAN+rVV10": 3.46, "PBEsol": 3.59, "rev-vdW-DF2": 3.35}, {"member": "α-cristobalite SiO₂(101) with 4.9 NH₂ per nm²", "note": "Its own record lists doubts.", "r²SCAN+rVV10": 3.06, "PBEsol": 3.12, "rev-vdW-DF2": 2.94}, {"member": "α-cristobalite SiO₂(101) with 4.9 Si–CH₃ per nm²", "note": "A reacted structure lies 1.3 eV lower in r²SCAN+rVV10. Its own record lists doubts.", "r²SCAN+rVV10": 3.38, "PBEsol": 3.44, "rev-vdW-DF2": 3.26}, {"member": "α-cristobalite SiO₂(101) with 4.9 single silanols per nm²", "note": "Its flat form's atoms differ in height by 1.3 Å, so that form isn't a level layer. A reacted structure lies 1.1 eV lower in r²SCAN+rVV10. Its own record lists doubts.", "r²SCAN+rVV10": 3.26, "PBEsol": 3.27, "rev-vdW-DF2": 3.1}, {"member": "β-Si₃N₄(10-10) with 4.5 NH₂ and 4.5 NH per nm²", "note": "Its flat form's atoms differ in height by 1.1 Å, so that form isn't a level layer. Its heaped form reaches 1.5 Å deeper than the flat one, into the surface or a hollow of it, and so isn't a mound on top. Its own record lists doubts.", "r²SCAN+rVV10": 2.8, "PBEsol": 2.77, "rev-vdW-DF2": 2.64}], "agreement": {"margin": 0.04, "PBEsol against r²SCAN+rVV10": {"on_each_member's_sign": {"agree": 53, "disagree": 0}, "on_each_pair's_order": {"agree": 1329, "disagree": 4, "too_close_to_tell": 45}, "mean_difference": 0.0372, "mean_absolute_difference_as_percent_of_the_mean_size": 2.9, "mean_absolute_difference_in_changes_between_members_as_percent_of_their_mean_size": 5.3}, "rev-vdW-DF2 against r²SCAN+rVV10": {"on_each_member's_sign": {"agree": 30, "disagree": 0}, "on_each_pair's_order": {"agree": 404, "disagree": 0, "too_close_to_tell": 31}, "mean_difference": -0.129, "mean_absolute_difference_as_percent_of_the_mean_size": 4.6, "mean_absolute_difference_in_changes_between_members_as_percent_of_their_mean_size": 5.7}, "RPBE against r²SCAN+rVV10": {"on_each_member's_sign": {"agree": 26, "disagree": 0}, "on_each_pair's_order": {"agree": 309, "disagree": 1, "too_close_to_tell": 15}, "mean_difference": -0.227, "mean_absolute_difference_as_percent_of_the_mean_size": 17.7, "mean_absolute_difference_in_changes_between_members_as_percent_of_their_mean_size": 8.3}}}]}